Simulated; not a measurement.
{"series": "The size of W on a site of Al in crystals with a gap, at the charge +2", "what_changes": "the host", "about": "These values are gathered from the members' own records, and the series may have further members that aren't given here. A pair of members is compared in the methods that have both. The methods disagree on it if two put it in opposite orders, each by more than any stated margin, and it's otherwise too close to tell if one is within that margin. Signs are counted likewise. A percentage is null where the mean size is within the margin. Agreement between methods doesn't show that they're right.", "quantities": [{"quantity": "the relaxation volume with the Fermi level tied to the conduction band's edge, in Å³", "methods_and_checks": ["Plane-wave PAW DFT, from supercells' stresses, with each method on its own lattice. Against measurements, and as a share of their mean size, HSE06 missed the volumes of 12 dopants in Si, Ge, GaAs and diamond by 20% on average, the pressure shifts of 16 levels in Si, Ge, GaAs and InP by 19%, and the traceless dipoles of 6 defects in Si and diamond by 26%, with every clear sign right. Most of those levels' shifts are largely the band's own. No other host was checked, and so no oxide or nitride."], "members": [{"member": "wurtzite AlN", "HSE06": 19.5, "DD-r²SCAN": 19.5, "r²SCAN": 19.4}, {"member": "α-Al2O3", "HSE06": 25.8, "DD-r²SCAN": 25.3, "r²SCAN": 25.6}], "agreement": {"margin": 0.7, "all methods": {"on_each_member's_sign": {"agree": 2, "disagree": 0}, "on_each_pair's_order": {"agree": 1, "disagree": 0}}, "DD-r²SCAN against HSE06": {"on_each_member's_sign": {"agree": 2, "disagree": 0}, "on_each_pair's_order": {"agree": 1, "disagree": 0}, "mean_difference": -0.25, "mean_absolute_difference_as_percent_of_the_mean_size": 1.1, "mean_absolute_difference_in_changes_between_members_as_percent_of_their_mean_size": 7.9}, "r²SCAN against HSE06": {"on_each_member's_sign": {"agree": 2, "disagree": 0}, "on_each_pair's_order": {"agree": 1, "disagree": 0}, "mean_difference": -0.15, "mean_absolute_difference_as_percent_of_the_mean_size": 0.7, "mean_absolute_difference_in_changes_between_members_as_percent_of_their_mean_size": 1.6}}}]}